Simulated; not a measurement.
{"film": "amorphous In–Ga–Zn oxide (In:Ga:Zn = 1:1:4)", "defect": "two H in an oxygen vacancy", "series": "Pairs of H in oxygen vacancies in amorphous In–Ga–Zn oxide (In:Ga:Zn = 1:1:4), from site to site", "method": "Plane-wave PAW DFT in our DFT code, at the one k-point (¼, ¼, ¼) and at the film's own fixed lattice. r²SCAN found the structures, with the middle of a smooth cutoff at 330 eV in the searches and then at 540 eV. HSE06, DD-PBE0 and HISS are single points at those structures, at 510 eV. DD-PBE0 has 1/ε∞ = 0.272 of exact exchange, by the film's calculated ε∞, and HISS is a double range-separated hybrid. An even number of electrons was relaxed without spin, and then tested for a lower magnetic state in r²SCAN, but in the hybrids only at saddles with a narrow gap. \"HSE06, relaxed\" is no single point, but has each structure converged again in HSE06. At each charge DFT relaxed starting structures about the site, and for a full shell that stayed there a learned potential proposed more. The lowest form at the site was taken, which needn't be the lowest in the cell. Where hops were searched, it then settled, step by step, into any lower minimum that it reaches with its electrons kept, either over less than 0.2 eV or, if that minimum is no hop away, by a way no higher than its lowest hop. Values are for the settled form unless they say otherwise. At charge 0 only forms with both H on metals were searched, and others may lie lower. At +2, which was searched less widely, the pair is H₂, or one H on metal with a hydroxyl near it. A hop moves an O or H by over 1.5 Å to another site, or changes what an H is bonded to. It keeps any trapped electrons at every minimum and saddle on its way, and in r²SCAN has a barrier back of at least 0.15 eV. Its barrier is r²SCAN's highest saddle over the start, with no zero-point energy or correction for images. Where it has several, those within 0.1 eV of that one were tested too, and some lower ones, as where its prefactor is large. Its rate adds the waiting time over any of them that lengthens the wait by a quarter or more in some method. An untested one may still be the slowest. A rate is along that one way, and counts no time in any minimum but the start. A hop's end may fall further. A single hop may be undone, so these aren't the activation energies of diffusion. Climbing-image nudged elastic bands (NEBs) ran towards the likeliest neighbouring minima. A saddle was sought at each hump, and any that converged was relaxed down both sides, until saddles, or NEBs with no hump, joined the two ends, or a few rounds had run. The lowest hops found are given, with each sort of end in turn. Rates are from harmonic transition-state theory with quantum modes and no thermal expansion, times Skodje and Truhlar's tunnelling factor for a parabolic barrier. A prefactor is one saddle's rate divided by exp(−barrier/kT), so it includes the zero-point energy, which the barrier leaves out. Every method's rate has r²SCAN's prefactor, in which any other mode within 15 cm⁻¹ of zero counts as 15. The modes are the whole cell's, at the lower cutoff. Structures and charges are r²SCAN's. In, Ga and Zn count as bonded to O within 2.65, 2.35 and 2.5 Å, and to H within 2.45, 2.2 and 2.25. A bond to O is broken or made if it passes that by 0.15 Å on both sides. Coordinates are in Å from the O, the vacant site, the H or the middle of two H.", "film's_making": "The film is modelled by 6 cubic, periodic and stoichiometric cells of 156 atoms, with no surface and no hydrogen of their own. A learned potential cooled each from a melt, at 10 K/ps from 1,900 to 700 K, at no pressure. 2 more of this film's cells were dropped for beginning to crystallise. r²SCAN relaxed the cells to zero pressure, though a cube keeps a shear stress of about 1 GPa, and aged them: it put a vacancy (neutral, and +2) or a proton at each O, or a hydride beside each metal atom, relaxed, undid that and relaxed again, and kept any form that was over 0.04 eV lower with no O–O or metal–metal bond. A wider search can still find lower ones. A sputtered or ALD film isn't made so, and its structure may differ.", "known_errors": "At 34 sites r²SCAN's search was repeated with twice the effort and another seed. Of their 50 lowest barriers, 37 stayed within 0.05 eV. The rest moved by a median of 24%, and three several-fold, mostly as the defect began in another form. At the full cutoff and with opposite finite differences, 12 hops' r²SCAN prefactors moved by 0.08 of a decade (root mean square; 20%), but the harmonic approximation itself wasn't tested. Converged again in cells eight times as large, in r²SCAN at the lower cutoff, 61 barriers moved by 0.10 eV (root mean square; 12% of their mean), and most where the defect rearranges the film widely. Nine more had saddles whose filled level lay over r²SCAN's conduction edge or within 0.3 eV of it, and at least four of those ionised. Even with their electrons kept at the defect, the nine fell by 25% on average (17% in HSE06 at those structures), and two by over 75%. At the same structures, 31 r²SCAN barriers differed in VASP by 0.05 eV (root mean square; 6%). Against the RPA at the same structures, 36 barriers of defects with H were on average 12% lower in r²SCAN, and 7 to 8% in HSE06 and DD-PBE0, while HISS's scattered by 12%. For 24 of bare vacancies, the root mean square difference was 5% in HSE06 and DD-PBE0, 10% in r²SCAN and 14% in HISS.", "lab_check": "We found no measured barrier or rate that is known to be this defect's, so these values are unchecked. Models of films' anneals and transistors' drift that were built on like calculations have missed their tests against measurements.", "cell": {"atoms": "In12 Ga12 Zn48 O84", "side_Å": 12.51, "film's_density_g/cm³": 5.7}, "site": "cell 6, site 118 (In2Zn2), an O that was chosen at random, apart from its cell's others", "charges": [{"charge": "0", "start": {"vacant_O_site_in_the_perfect_film": {"its_metals_(and_how_many_O_each_has)": "Zn at 1.97 Å (4 O), Zn at 1.97 Å (5 O), In at 2.08 Å (5 O), In at 2.48 Å (6 O)", "Bader_charge_e": -1.29, "electron's_potential_energy_over_the_mean_at_O_eV": 0.34}, "hydrogen_is": "two H on metals", "hydrogen": [{"nearest_O_Å": 2.639, "its_metals": "Zn at 1.67 Å (3 O), Zn at 1.67 Å (3 O)", "other_H_Å": 2.489, "Bader_charge_e": -0.45}, {"nearest_O_Å": 2.624, "its_metals": "Zn at 1.68 Å (4 O), In at 1.89 Å (4 O)", "other_H_Å": 2.489, "Bader_charge_e": -0.45}]}, "search": "31 relaxations at neighbouring places, 27 NEBs and 36 saddles", "ionising": "It can give electrons to the conduction band, as it becomes H₂. In r²SCAN the lowest such way found has its top 1.53 eV over the start. That is only an upper bound, and has no rate, since the band lies well over its true edge at this k-point.", "hops": [{"hop": "H moves among the metals", "saddles_on_the_way": 1, "H_moves_Å": [2.6, 0.47], "film's_change": {"furthest_move": "O by 1.22 Å", "move_over_0.5_Å": "4 O and 2 Zn", "bonds_broken": "1 In–O and 5 Zn–O", "bonds_made": "3 Zn–O"}, "saddle": {"its_unstable_mode_moves_most": "H", "hydrogen": [{"nearest_O_Å": 2.379, "its_metals": "Zn at 1.54 Å (2 O)", "other_H_Å": 2.732, "Bader_charge_e": -0.35}, {"nearest_O_Å": 2.676, "its_metals": "Zn at 1.77 Å (4 O), In at 1.85 Å (4 O)", "other_H_Å": 2.732, "Bader_charge_e": -0.46}], "atoms_within_3.5_Å_of_the_moving_H_xyz": "H 0.00 0.00 0.00; Zn -0.57 1.43 0.02; O 0.55 -2.13 -0.90; O 1.04 2.06 1.04; O -2.27 -0.68 -1.19; Zn 2.38 1.23 -0.37; H -0.81 1.37 -2.22; Ga -1.17 -2.06 -1.55; Zn -2.87 -0.75 0.68; In 1.57 -1.29 -2.51; O -1.71 2.92 -0.23", "imaginary_wavenumber_cm⁻¹": 238}, "end": {"hydrogen_is": "two H on metals", "hydrogen": [{"nearest_O_Å": 2.535, "its_metals": "Zn at 1.60 Å (2 O), Zn at 1.75 Å (4 O)", "other_H_Å": 3.22, "Bader_charge_e": -0.41}, {"nearest_O_Å": 2.593, "its_metals": "In at 1.85 Å (4 O), Zn at 1.96 Å (2 O), Zn at 2.10 Å (4 O)", "other_H_Å": 3.22, "Bader_charge_e": -0.47}]}, "end_over_the_start_eV": {"r²SCAN": -0.02, "HSE06": -0.06, "DD-PBE0": -0.06, "HISS": -0.14, "HSE06, relaxed": -0.05}, "barrier_eV": {"r²SCAN": 0.58, "HSE06": 0.57, "DD-PBE0": 0.57, "HISS": 0.54, "HSE06, relaxed": 0.58}, "barrier's_range_across_methods": {"eV": 0.04, "percent_of_their_mean": 6}, "zero-point_change_eV": -0.02, "rates": {"100 °C": {"prefactor_THz": 5.9, "log10_of_the_rate_per_second": {"r²SCAN": 5.0, "HSE06": 5.0, "DD-PBE0": 5.0, "HISS": 5.5, "HSE06, relaxed": 5.0}, "range_in_decades": 0.5, "H's_rate_over_D's": 1.5}, "250 °C": {"prefactor_THz": 5.6, "log10_of_the_rate_per_second": {"r²SCAN": 7.2, "HSE06": 7.2, "DD-PBE0": 7.2, "HISS": 7.5, "HSE06, relaxed": 7.2}, "range_in_decades": 0.4, "H's_rate_over_D's": 1.3}, "400 °C": {"prefactor_THz": 5.5, "log10_of_the_rate_per_second": {"r²SCAN": 8.4, "HSE06": 8.4, "DD-PBE0": 8.5, "HISS": 8.7, "HSE06, relaxed": 8.4}, "range_in_decades": 0.3, "H's_rate_over_D's": 1.3}}}, {"hop": "from two H on metals to one H on metal and a hydroxyl", "saddles_on_the_way": 1, "H_moves_Å": [0.22, 2.07], "film's_change": {"furthest_move": "O by 0.54 Å", "move_over_0.5_Å": "1 O and 1 Zn", "bonds_broken": "1 Zn–O"}, "saddle": {"its_unstable_mode_moves_most": "H", "hydrogen": [{"nearest_O_Å": 2.657, "its_metals": "Zn at 1.64 Å (3 O), Zn at 1.69 Å (3 O)", "other_H_Å": 2.496, "Bader_charge_e": -0.44}, {"nearest_O_Å": 1.433, "next_O_Å": 2.8, "between_those_O_Å": 3.45, "nearest_O's_metals": "Ga at 1.83 Å (4 O), Zn at 1.95 Å (4 O), Zn at 2.41 Å (3 O)", "its_metals": "Zn at 1.66 Å (3 O), Zn at 2.21 Å (3 O)", "other_H_Å": 2.496, "Bader_charge_e": 0.02}], "atoms_within_3.5_Å_of_the_moving_H_xyz": "H 0.00 0.00 0.00; O -0.22 -1.02 0.99; Zn -0.85 0.67 -1.26; Zn 0.99 0.92 1.75; H 2.22 0.03 1.14; Ga 0.44 -2.59 0.30; O -0.20 2.41 1.43; In 1.84 1.50 -1.60; O -0.71 -0.62 -2.73; O -2.85 -0.11 -1.03; Zn -1.41 -1.26 2.51; O 1.05 -2.64 -1.52; O -2.69 0.18 2.20", "imaginary_wavenumber_cm⁻¹": 1123}, "end": {"hydrogen_is": "one H on metal and a hydroxyl", "hydrogen": [{"nearest_O_Å": 2.65, "its_metals": "Zn at 1.60 Å (2 O), Zn at 1.77 Å (3 O)", "other_H_Å": 2.555, "Bader_charge_e": -0.41}, {"nearest_O_Å": 0.976, "next_O_Å": 3.0, "between_those_O_Å": 2.93, "nearest_O's_metals": "Ga at 1.85 Å (4 O), Zn at 1.98 Å (4 O)", "other_H_Å": 2.555, "Bader_charge_e": 0.53}], "trapped_electrons": {"of_the_highest_filled_level": "Zn with 3 O has 19% (and gains 0.55 e), In with 4 O has 16% (and gains 0.56 e)", "closest_of_those_metals": "Zn–In at 2.67 Å, against 3.34 in the perfect film"}}, "end_over_the_start_eV": {"r²SCAN": 0.48, "HSE06": 0.46, "DD-PBE0": 0.47, "HISS": 0.53, "HSE06, relaxed": 0.46}, "barrier_eV": {"r²SCAN": 1.31, "HSE06": 1.44, "DD-PBE0": 1.47, "HISS": 1.61, "HSE06, relaxed": 1.43}, "barrier's_range_across_methods": {"eV": 0.3, "percent_of_their_mean": 21}, "zero-point_change_eV": -0.05, "rates": {"100 °C": {"prefactor_THz": 65.0, "log10_of_the_rate_per_second": {"r²SCAN": -3.9, "HSE06": -5.6, "DD-PBE0": -6.1, "HISS": -8.0, "HSE06, relaxed": -5.5}, "range_in_decades": 4.1, "H's_rate_over_D's": 3.2}, "250 °C": {"prefactor_THz": 30.0, "log10_of_the_rate_per_second": {"r²SCAN": 0.8, "HSE06": -0.4, "DD-PBE0": -0.7, "HISS": -2.1, "HSE06, relaxed": -0.3}, "range_in_decades": 2.9, "H's_rate_over_D's": 2.1}, "400 °C": {"prefactor_THz": 22.0, "log10_of_the_rate_per_second": {"r²SCAN": 3.5, "HSE06": 2.6, "DD-PBE0": 2.3, "HISS": 1.3, "HSE06, relaxed": 2.7}, "range_in_decades": 2.3, "H's_rate_over_D's": 1.8}}}, {"hop": "from two H on metals to H₂", "saddles_on_the_way": 2, "H_moves_Å": [2.25, 4.57], "film's_change": {"furthest_move": "Zn by 0.92 Å", "move_over_0.5_Å": "2 Zn, 3 O and 1 In", "bonds_broken": "2 In–O and 2 Zn–O", "bonds_made": "2 Zn–O"}, "saddle": {"its_unstable_mode_moves_most": "H", "hydrogen": [{"nearest_O_Å": 2.626, "its_metals": "Zn at 1.79 Å (3 O), Zn at 1.90 Å (3 O)", "other_H_Å": 1.068, "Bader_charge_e": -0.31}, {"nearest_O_Å": 2.553, "its_metals": "In at 1.91 Å (3 O), Zn at 1.98 Å (3 O)", "other_H_Å": 1.068, "Bader_charge_e": -0.07}], "atoms_within_3.5_Å_of_the_moving_H_xyz": "H 0.00 0.00 0.00; H 0.47 -0.41 0.87; In 0.24 0.69 -1.76; Zn -1.07 0.02 1.67; Zn 2.37 -0.28 0.91; O 2.30 0.95 -0.57; O -2.15 -1.41 0.62; O -2.14 1.58 1.27; Zn -2.83 -0.41 -1.04; O 1.32 -1.09 -2.52; In 1.31 -2.63 -1.06; O 0.33 -3.14 0.77; O -0.05 0.63 3.22; Ga -1.39 -3.07 0.17; Zn -2.29 2.48 -0.39; O 2.96 -1.67 -0.33", "imaginary_wavenumber_cm⁻¹": 682}, "end": {"hydrogen_is": "H₂", "hydrogen": [{"nearest_O_Å": 2.067, "other_H_Å": 0.749, "Bader_charge_e": 0.03}, {"nearest_O_Å": 2.608, "other_H_Å": 0.749, "Bader_charge_e": -0.06}], "trapped_electrons": {"of_the_highest_filled_level": "In with 3 O has 23% (and gains 0.85 e), Zn with 3 O has 13% (and gains 0.28 e)", "closest_of_those_metals": "In–Zn at 2.84 Å, against 3.55 in the perfect film"}}, "end_over_the_start_eV": {"r²SCAN": 0.48, "HSE06": 0.39, "DD-PBE0": 0.41, "HISS": 0.44, "HSE06, relaxed": 0.39}, "barrier_eV": {"r²SCAN": 1.61, "HSE06": 1.62, "DD-PBE0": 1.65, "HISS": 1.75, "HSE06, relaxed": 1.62}, "barrier's_range_across_methods": {"eV": 0.14, "percent_of_their_mean": 9}, "zero-point_change_eV": -0.07, "rates": {"100 °C": {"prefactor_THz": 52.0, "log10_of_the_rate_per_second": {"r²SCAN": -8.0, "HSE06": -8.1, "DD-PBE0": -8.5, "HISS": -9.9, "HSE06, relaxed": -8.1}, "range_in_decades": 1.9, "H's_rate_over_D's": 2.7}, "250 °C": {"prefactor_THz": 28.0, "log10_of_the_rate_per_second": {"r²SCAN": -2.0, "HSE06": -2.1, "DD-PBE0": -2.4, "HISS": -3.4, "HSE06, relaxed": -2.1}, "range_in_decades": 1.4, "H's_rate_over_D's": 2.0}, "400 °C": {"prefactor_THz": 21.0, "log10_of_the_rate_per_second": {"r²SCAN": 1.3, "HSE06": 1.2, "DD-PBE0": 1.0, "HISS": 0.2, "HSE06, relaxed": 1.2}, "range_in_decades": 1.1, "H's_rate_over_D's": 1.7}}}]}], "note_on_the_runs": "A run of rough relaxations has up to four, with the time of all and the steps of the longest.", "run_times": ["rough r²SCAN relaxations of a search, in our DFT code, 8 runs (157 atoms): 309 to 570 s each on 8 vCPUs (AMD EPYC, Intel Xeon).", "rough r²SCAN bands, with their saddles and descents, in our DFT code, 27 runs (157 atoms): 156 to 2,807 s each on 8 vCPUs (AMD EPYC, Intel Xeon).", "r²SCAN saddle search and single point, in our DFT code, 4 runs (157 atoms): 259 to 995 s each on 8 vCPUs (AMD EPYC).", "single points in HSE06, DD-PBE0, HISS, with the search for lower states, in our DFT code, 6 runs (157 atoms): 36 to 143 s each on one H200.", "HSE06 saddle search and single point, in our DFT code, 3 runs (157 atoms): 29 to 32 s each on one H200.", "r²SCAN relaxation and single point, in our DFT code, 3 runs (157 atoms): 195 to 259 s each on 8 vCPUs (AMD EPYC).", "HSE06 relaxation and single point, in our DFT code, 3 runs (157 atoms): 20 to 28 s each on one H200.", "the whole cell's rough r²SCAN force constants, by finite differences, in our DFT code, 4 runs (157 atoms): 156 to 189 s each on one H200."]}